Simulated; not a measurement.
{"formula": "Ba3Al10GeO20", "space_group": "C2/m", "property": "lattice thermal conductivity", "of": {"temperature_K": 600}, "method": {"name": "the phonons' Boltzmann equation with three-phonon, four-phonon and isotope scattering, and wave-like tunnelling between branches, on forces from r²SCAN", "program": "The DFT code, phono3py 4.13 and FourPhonon 1.3, with our own scripts for the force constants", "known_error": "In our test of r²SCAN near 300 K on 44 crystals that are bonded in three dimensions, it lay typically 13% above single crystals' measured values and 50% above polycrystals', and one in ten was off by a factor of 2."}, "notes": ["The crystal is taken as perfectly ordered, and any mixing of its elements on one kind of site, as in a solid solution, would usually lower the conductivity, and greatly if their masses differ widely.", "The conductivity is a mean over directions, for the perfect lattice as it is at 0 K, whether or not that survives to this temperature.", "The force constants were fitted to the forces in 70 randomly displaced supercells, with Born charges found by perturbation theory with r²SCAN.", "The strongest bonds set the cubic forces' share, which says little of a loosely held atom.", "The carriers' medians are weighted by the heat that each mode carries, and that of the free path needn't be the product of the other two. These medians follow whichever modes still carry the heat, so more scattering can raise them.", "Branches are counted from the lowest at each wavevector.", "The phonons' mesh has 162 wavevectors, and a listed mode's share of the heat is that of all its equivalent wavevectors together. The modes nearest Γ also stand for the longer waves that the mesh misses, so their shares, and those of the lowest frequencies, depend on the mesh.", "Tunnelling between branches is in the conductivity, and is left out of the shares of the heat and of the medians.", "An element's sites are numbered in the order in which the structure lists them.", "Wavevectors q are in the reciprocal axes of the conventional cell.", "The remaining notes are on the crystal's structure and ground state.", "The gap in r²SCAN is typically 20 to 30% too narrow, by our tests."], "structure": {"cell": {"a": 15.6, "b": 11.344, "c": 4.956, "beta": 107.66}, "sites": [["Ba", "2a", 0, 0, 0], ["Ba", "4i", 0.2785, 0, 0.2527], ["Al", "4h", 0, 0.366, 0.5], ["Al", "8j", 0.1359, 0.2888, 0.1656], ["Al", "8j", 0.1466, 0.14, 0.6609], ["Ge", "2b", 0, 0.5, 0], ["O", "4i", 0.1056, 0, 0.5364], ["O", "4i", 0.4376, 0, 0.6157], ["O", "8j", 0.0693, 0.3809, 0.8922], ["O", "8j", 0.0855, 0.2569, 0.4387], ["O", "8j", 0.138, 0.1526, 0.0039], ["O", "8j", 0.2392, 0.3572, 0.3091]], "relaxed_in": "r²SCAN", "starting_structure": "a guess, made by putting other elements into another crystal's structure, and relaxing or resizing it with learned potentials"}, "values": {"conductivity_W_per_m_K": 3.0, "conductivity_by_axis_W_per_m_K": {"a": 3.0, "b": 2.5, "c": 3.4}, "isotopically_pure_conductivity_W_per_m_K": 3.0, "conductivity_in_100_nm_grains_W_per_m_K": 2.4, "conductivity_by_axis_within_one_100_nm_grain_W_per_m_K": {"a": 2.4, "b": 2.1, "c": 2.8}, "frequency_below_which_heat_is_carried_in_100_nm_grains_cm-1": {"50%": 82, "90%": 459}, "percent_of_heat_by_the_lowest_three_branches_in_100_nm_grains": 47, "lattice_thermal_diffusivity_mm2_per_s": 0.99, "isochoric_heat_capacity_MJ_per_m3_K": 3.01, "heat_carriers": {"median_free_path_nm": 27, "median_speed_km_per_s": 3.2, "median_lifetime_ps": 7.9, "percent_of_heat_capacity_that_carries_half_the_heat": 0.3}, "frequency_below_which_heat_is_carried_cm-1": {"50%": 55, "90%": 399}, "percent_of_heat_by_frequency_cm-1": {"0 to 100": 66, "100 to 200": 12, "200 to 300": 7, "300 to 400": 5, "400 to 500": 4, "500 to 600": 1, "over 600": 5}, "percent_of_heat_by_branch": {"1": 23, "2": 25, "3": 13, "4": 1, "5": 1, "6": 1, "7 to 102": 36}, "modes_that_carry_the_most_heat": [{"branch": 3, "at": "q = (1/3, 0, 0)", "equivalent_wavevectors": 2, "frequency_cm-1": 52, "speed_km_per_s": 6.5, "lifetime_ps": 14, "percent_of_heat": 5.5}, {"branch": 1, "at": "q = (0, 0, 1/9)", "equivalent_wavevectors": 2, "frequency_cm-1": 34, "speed_km_per_s": 4.2, "lifetime_ps": 32, "percent_of_heat": 5.3}, {"branch": 2, "at": "q = (1/3, 0, 0)", "equivalent_wavevectors": 2, "frequency_cm-1": 29, "speed_km_per_s": 3.9, "lifetime_ps": 35, "percent_of_heat": 4.7}, {"branch": 2, "at": "q = (0, 1/3, 0)", "equivalent_wavevectors": 2, "frequency_cm-1": 44, "speed_km_per_s": 4.1, "lifetime_ps": 16, "percent_of_heat": 3.8}, {"branch": 2, "at": "q = (0, 0, 1/9)", "equivalent_wavevectors": 2, "frequency_cm-1": 36, "speed_km_per_s": 4.3, "lifetime_ps": 20, "percent_of_heat": 3.5}, {"branch": 3, "at": "q = (0, 0, 1/9)", "equivalent_wavevectors": 2, "frequency_cm-1": 55, "speed_km_per_s": 5.9, "lifetime_ps": 10, "percent_of_heat": 3.4}, {"branch": 2, "at": "q = (1/3, 0, −1/9)", "equivalent_wavevectors": 2, "frequency_cm-1": 36, "speed_km_per_s": 3.7, "lifetime_ps": 22, "percent_of_heat": 3.0}, {"branch": 2, "at": "q = (1/3, 1/3, 0)", "equivalent_wavevectors": 4, "frequency_cm-1": 50, "speed_km_per_s": 3.8, "lifetime_ps": 10.0, "percent_of_heat": 2.9}], "heat_capacity_weighted_anharmonic_linewidth_percent_of_frequency": 2.9, "cubic_forces_at_classical_thermal_displacements_percent_of_harmonic": 19, "four_phonon_percent_of_heat_carrying_phonons_scattering": 11, "tunnelling_percent_of_conductivity": 30}, "ground_state": {"method": "r²SCAN", "program": "dft", "energy_above_hull_meV_per_atom": 0, "magnetic_order": "none"}, "notes_on_the_results": {"notes": ["The conductivity would be 10% higher without four-phonon scattering, and unchanged in the relaxation-time approximation.", "Our own correction for the longest sound waves, which phono3py's mesh samples poorly, gives 13% of the conductivity.", "The grains' walls are taken to scatter every phonon. The conductivity in grains includes 0.90 W/(m K) of tunnelling, which was calculated again with the walls' scattering added to the modes' widths. The values by axis within one grain include tunnelling.", "Tunnelling isn't calculated again for the mean values without four-phonon scattering and with one isotope of each element, but is held at 0.90 W/(m K).", "By the fitted force constants, the lowest optical mode at Γ is 70 cm⁻¹, moving the atoms mostly along b, with 86% of its kinetic energy on Ba (69% on Ba1 and 17% on Ba2); and the lowest mode of the waves that double the cell, at the zone-boundary point q = (1, 0, 0), is 51 cm⁻¹, moving the atoms mostly along b, with 69% of its kinetic energy on Ba (35% on Ba1 and 33% on Ba2) and 21% on O. A mode can be low because its atoms are heavy, so these shares needn't show which atom is held most loosely.", "A separate calculation of its harmonic spectrum, by frozen waves, found no imaginary mode at its own wavevectors."]}, "run_times": {"this_property": ["Drawing of randomly displaced supercells: 4 s on 4 vCPUs (AMD EPYC).", "r²SCAN single point, 74 runs: from 6 s (102 atoms, 2 k-points) to 36 s (170 atoms, 6 k-points) on 16 vCPUs (AMD EPYC), summing to 19 min.", "r²SCAN DFPT permittivity and Born charges with their ground state (34 atoms, 24 k-points, further k-points of its own for the field's response): 27 s on 16 vCPUs (AMD EPYC).", "phono3py and FourPhonon, phonon Boltzmann transport with three-phonon scattering and randomly sampled four-phonon processes, after a fit of force constants to given forces (34 atoms, 162 three-phonon q-points): 19 min on 16 vCPUs (AMD EPYC).", "Together these used 10 vCPU-hours."]}}